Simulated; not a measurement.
{"formula": "LaYNi2", "space_group": "Pmc2_1", "property": "plasma frequency and Fermi velocity", "method": {"name": "r²SCAN", "program": "The DFT code and BoltzTraP2 26.3.1", "known_error": "In our tests on 28 metals, its plasma frequencies missed the measured ones by 13% in the median and were mostly too high, most of all in the magnets Fe and FeSn, at 1.7 and 2.6 times the measured."}, "notes": ["BoltzTraP2 interpolated the bands from 520 irreducible k-points. The sums over the Fermi surface are at 300 K, without spin–orbit coupling. The plasma frequency is Drude's, unscreened. All electrons are taken to have one mean free path λ, which isn't calculated. Correlations that make electrons heavier are left out."], "values": {"plasma_frequency_eV": 2.76, "rms_fermi_velocity_1e5_m_per_s": 3.11, "resistivity_times_mean_free_path_1e-16_ohm_m2": 21.3, "lowest_plasma_frequency_eV": 2.35, "highest_plasma_frequency_eV": 2.96, "resistivity_times_mean_free_path_along_best_axis_1e-16_ohm_m2": 18.4, "resistivity_times_mean_free_path_along_worst_axis_1e-16_ohm_m2": 29.6}, "structure": {"cell": {"a": 4.372, "b": 5.444, "c": 7.133}, "sites": [["La", "2a", 0, 0.1204, 0], ["Y", "2b", 0.5, 0.3834, 0.363], ["Ni", "2a", 0, 0.3839, 0.6414], ["Ni", "2b", 0.5, 0.1364, 0.7156]], "relaxed_in": "r²SCAN", "starting_structure": "a guess, made by putting other elements into another crystal's structure, and relaxing or resizing it with learned potentials"}, "ground_state": {"method": "r²SCAN", "program": "dft", "energy_above_hull_meV_per_atom": 21, "magnetic_order": "none"}, "notes_on_the_results": {"notes": ["The plasma frequency is 2.96 eV along c, 2.93 along a and 2.35 along b, with a root mean square of 2.76. On their own k-mesh, these sums have 0.64 states per eV and atom at the Fermi level.", "The resistivity times λ is 18.4 × 10⁻¹⁶ Ω m² along a, 18.8 along c and 29.6 along b, with a harmonic mean of 21.3."]}, "run_times": {"this_property": ["r²SCAN single point with band energies (8 atoms, 280 k-points, bands at 92 k-points): 28 s on 4 vCPUs (AMD EPYC).", "r²SCAN single point with band energies, 4 runs (8 atoms, 280 k-points): from 13 s (bands at 210 k-points) to 24 s (bands at 320 k-points) on 16 vCPUs, summing to 76 s.", "BoltzTraP2, band interpolation and Boltzmann transport, 3 runs (8 atoms, 5 bands): from 3 s (92 irreducible k-points) to 4 s (520 irreducible k-points) on 4 vCPUs (AMD EPYC), summing to 10 s.", "Together these used 23 vCPU-minutes."]}}